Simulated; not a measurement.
{"material": "Pbam Ru₅Si₃(110) on Fm-3m Li₂Te(111)", "family": "metals on semiconductors and insulators", "design": {"substrate": "Li2Te", "film": "Ru5Si3", "fit": 1}, "method": "One abrupt interface between two stoichiometric slabs in vacuum, at 0 K, with the film strained to the substrate. Indices are on the axes of each space group's standard setting. Each crystal was relaxed beforehand in r²SCAN+rVV10 in VASP. The learned potential PET-MAD ranked its faces and endings, and with D3 chose the arrangement, and but for magnetic metals and some other magnets set the film's thinning and inner displacements and each slab's far face, which DFT holds as they are. r²SCAN+rVV10 in our DFT code (PAW, 480 eV, dipole correction) relaxed up to 6 Å on each side of the interface, and the same atoms of each slab alone, for up to three pairs of endings. The values are those of the pair with the highest work of separation less the cost of its two cuts, which is the potential's less what the bare slabs gain in DFT. Band edges are those of the unstrained bulk crystals in HSE06, plus any spin–orbit shift from r²SCAN in VASP, lined up by the atoms' potentials in each slab's middle, and followed to the interface along any field there.", "check_against_measurements": {"summary": "The barriers were compared with published measurements on 249 pairs, whatever face was measured and with a pair's two barriers related by its measured gap, and were 0.45 eV off for electrons and 0.53 for holes (root mean square), with the largest misses on wide gaps. Their differences between two substrates under one metal beat predicting none, though for electrons only narrowly without the gaps of over 5 eV, but those between two metals on one substrate didn't: they were 0.44 eV off against 0.38, though 70% of those measured at 0.2 eV or more had the right sign. The works were compared with those of 62 pairs, mostly from liquid drops on ceramics or glass and then raised by 28% (the median by which the solid metals' calculated surface energies exceed their liquids' measured surface tensions), and were 0.76 J/m² too high on average, most of all on nitrides, SiC and diamond, and their differences were worse than predicting none (1.04 against 0.54 J/m²). The dipole is unchecked. Where two metals' barriers were calculated to differ by 0.65 eV or more, the measured difference was typically a third of that, so a ranking of metals is the calculation's, and may not hold in real contacts. The 25 electron barriers that were calculated at 0.6 eV or less, with 1.5 eV or more for holes, were 0.5 eV too low on average. About a fifth of the library was added after this comparison: most of its magnets, ordered alloys and semimetals, every crystal of over 24 atoms, and those with Pr, Nd or a noble gas. Eleven electron barriers with those metals, seven of them Cr's, were then 0.77 eV off, or 0.43 without Cr on BN, which was 2.2 eV too low. Three more were stopped unfinished.", "properties": {"electron barrier": {"bar": "missed, with an error in a change of substrate of 0.63 eV, against a bar of 0.40 and 1.31 for predicting no change", "least_change_taken_as_resolved": "0.65 eV"}, "hole barrier": {"bar": "missed, with an error in a change of substrate of 0.80 eV, against a bar of 0.40 and 1.71 for predicting no change", "least_change_taken_as_resolved": "0.8 eV"}}, "failed": {"a barrier's change between two metals on one substrate": "an error of 0.44 eV, against a bar of 0.40 and 0.38 for predicting no change", "work of separation": "an error in a change of 1.04 J/m², against a bar of 0.45 and 0.54 for predicting no change"}}, "known_limit": "Against measurements of liquid metals on crystals with a gap, this method's works of separation did worse than predicting no change. They are those of ideal, clean faces, and can be many times the measured ones, above all on diamond, SiC and nitrides. Our DFT code often warns that a k-mesh, which is shifted off Γ, lacks the crystal's symmetry. For 107 bulk crystals with that warning, the HSE06 gaps were within 0.1 eV of VASP's. Its effect on the slabs is untested.", "warnings": ["Nothing tests how far the two crystals would react in time, or whether this interface could be grown. Other faces, endings or oxygen contents can give very different values."], "substrate": {"formula": "Li2Te", "space_group": "Fm-3m", "lattice_lengths_A": [6.484, 6.484, 6.484], "face": "(111)", "cells_in_the_ending": 1, "outer_planes_before_relaxing": "Li, Te at 0.9 Å, Li at 1.9 Å", "on_the_relaxed_bare_face": "each element's outermost atom lies at a depth of 0.0 Å for Li and 0.7 Å for Te", "hse06_gap_eV": 2.92, "r2scan_rvv10_gap_without_spin_orbit_coupling_eV": 2.86, "spin_orbit_coupling_included": true, "bare_ionisation_energy_eV": 4.6, "bare_electron_affinity_eV": 1.68}, "film": {"formula": "Ru5Si3", "space_group": "Pbam", "lattice_lengths_A": [5.232, 9.775, 4.016], "face": "(110)", "cells_in_the_ending": 1, "outer_planes_before_relaxing": "Ru, Ru₂Si₂ at 0.5 Å, Ru at 1.1 Å, RuSi at 1.7 Å", "on_the_relaxed_bare_face": "each element's outermost atom lies at a depth of 0.0 Å for Ru and 0.4 Å for Si", "note": "The lattice lengths are the unstrained crystal's, and the bare levels the strained film's.", "bare_work_function_eV": 4.68}, "fit": "2 cells of Ru₅Si₃(110) on 5 of Li₂Te(111), with [001] along [1-21], in 91.0 Å² and 171 atoms; the film is strained by +3.4% and −1.1% in the plane and −0.7% along its normal", "values": {"electron_barrier_eV": 0.87, "hole_barrier_eV": 2.05, "work_of_separation_J_per_m2": 1.35, "shortest_distance_across_A": 2.47, "interface_dipole_eV": 2.14}, "standard_errors": {"work_of_separation_J_per_m2": 0.06, "electron_barrier_eV": 0.14, "hole_barrier_eV": 0.14, "interface_dipole_eV": 0.07, "shortest_distance_across_A": 0.06}, "definitions": {"electron_barrier_eV": "The substrate's conduction edge less the Fermi level.", "hole_barrier_eV": "The Fermi level less the substrate's valence edge.", "work_of_separation_J_per_m2": "The energy to part the interface into two relaxed slabs, with the film still strained.", "shortest_distance_across_A": "The shortest distance between an atom of the substrate and one of the film.", "interface_dipole_eV": "How far joining raises the film's levels against the substrate's, from where a common vacuum level puts them.", "standard_errors": "Rough allowances for tied endings, a field in a slab, charge in r²SCAN's bands or a semimetal's gap on the k-mesh. They aren't statistical, and leave out the method's own error."}, "search": ["the learned potential PET-MAD, with D3's dispersion, relaxed 48 placings of 3 pairs of endings, and has a work of separation of 1.55 J/m² for this one", "Li₂Te ends, before relaxing and in one cell of its face, in Li, Te at 0.9 Å, Li at 1.9 Å", "Ru₅Si₃ ends, before relaxing and in one cell of its face, in Ru, Ru₂Si₂ at 0.5 Å, Ru at 1.1 Å, RuSi at 1.7 Å"], "other_endings": ["in the same DFT with Ru₅Si₃ ending in Ru₂, RuSi₂ at 0.4 Å, Ru at 0.6 Å, RuSi at 1.5 Å, which ranks 0.04 J/m² behind: electron barrier 1.14 eV, hole barrier 1.78 eV, dipole +1.99 eV and work of separation 1.23 J/m², with a bare work function of 4.81 eV for Ru₅Si₃ and Ru–Li nearest across (its joined cell's furthest atom, of Li, moved 0.64 Å)", "in the same DFT with Ru₅Si₃ ending in RuSi, Ru at 0.7 Å, Ru₂Si₂ at 1.2 Å, Ru at 1.8 Å, which ranks 0.23 J/m² behind: electron barrier 0.96 eV, hole barrier 1.96 eV, dipole +2.15 eV and work of separation 1.03 J/m², with a bare work function of 4.78 eV for Ru₅Si₃ and Ru–Li nearest across (its joined cell's furthest atom, of Li, moved 1.09 Å)", "another pair of endings ties with the first, in this ranking or in the potential's alone, so its values could have come first"], "bonding": "shortest distance across 2.47 Å (Si–Li, the film's atom first); contacts within 1.17 times their covalent radii and 0.7 Å of both atoms' shortest: Si–Li 4.4 per nm² at 2.47–2.68 Å, Ru–Li 17.6 per nm² at 2.49–3.10 Å, Ru–Te 9.9 per nm² at 2.67–2.92 Å", "structure": {"cell_A": [[0.0, 7.941, 0.0], [-11.462, -3.971, 0.0], [0.0, 0.0, 44.8]], "symbols": "Li Te Li Li Te Li Li Te Li Li Te Li Li Te Li Li Te Li Li Te Li Li Te Li Li Te Li Li Te Li Li Te Li Li Te Li Li Te Li Li Te Li Li Te Li Li Te Li Li Te Li Li Te Li Li Te Li Li Te Li Li Te Li Li Te Li Li Te Li Li Te Li Li Te Li Ru Si Ru Ru Si Si Ru Ru Si Ru Ru Si Ru Ru Si Ru Ru Si Ru Ru Si Si Ru Ru Si Ru Ru Si Ru Ru Si Ru Ru Si Ru Ru Si Si Ru Ru Si Ru Ru Si Ru Ru Si Ru Ru Si Ru Ru Si Si Ru Ru Si Ru Ru Si Ru Ru Si Ru Ru Si Ru Ru Si Si Ru Ru Si Ru Ru Si Ru Ru Si Ru Ru Si Ru Ru Si Si Ru Ru Si Ru Ru Si Ru Ru Si Ru", "substrate_atoms": 75, "positions_from_the_learned_potential_A": [[-6.87, 1.33, 7.15], [-9.16, 2.65, 7.82], [-11.45, -3.97, 8.78], [-9.17, 2.65, 10.63], [-11.46, 3.97, 11.56], [-6.88, 1.32, 12.5], [-11.46, 3.97, 14.37], [-6.88, 1.32, 15.31], [-9.17, 2.65, 16.24], [-6.88, 1.32, 18.12], [-9.11, 2.64, 19.02], [-0.01, 7.93, 19.55], [-9.14, 2.68, 21.82], [-9.32, -0.01, 22.69], [-6.93, 1.11, 23.37], [-2.29, 1.33, 7.15], [-4.58, 2.65, 7.82], [-6.87, 3.98, 8.78], [-4.59, 2.65, 10.63], [-6.88, 3.97, 11.56], [-2.29, 1.32, 12.5], [-6.88, 3.97, 14.37], [-2.29, 1.32, 15.31], [-4.58, 2.65, 16.24], [-2.29, 1.32, 18.12], [-4.58, 2.63, 19.18], [-6.85, 3.95, 20.02], [-4.47, 2.65, 22.14], [-4.48, 0.01, 23.05], [-1.92, 1.56, 23.74], [-4.58, 5.3, 7.15], [-6.87, -1.32, 7.82], [-9.16, 0.0, 8.78], [-6.88, -1.32, 10.63], [-9.17, -0.0, 11.56], [-4.58, 5.29, 12.5], [-9.17, -0.0, 14.37], [-4.58, 5.29, 15.31], [-6.88, -1.32, 16.24], [-4.58, 5.29, 18.12], [-6.87, -1.34, 19.16], [-9.17, -0.01, 19.87], [-6.8, -1.43, 22.03], [-6.88, 3.88, 23.02], [-4.43, 5.4, 23.93], [-9.16, -2.64, 7.15], [-11.46, -1.32, 7.82], [-2.29, 3.98, 8.78], [-0.0, 2.65, 10.63], [-2.29, 3.97, 11.56], [-9.17, -2.65, 12.5], [-2.29, 3.97, 14.37], [-9.17, -2.65, 15.31], [-11.46, -1.32, 16.24], [-9.17, -2.65, 18.12], [-0.01, 2.7, 18.96], [-2.31, 3.99, 19.94], [-0.05, 2.72, 21.68], [-0.01, 0.12, 22.16], [-9.35, -2.64, 23.3], [-11.46, 1.33, 7.15], [-2.29, 6.62, 7.82], [-4.58, 0.0, 8.78], [-2.29, 6.62, 10.63], [-4.58, -0.0, 11.56], [-0.0, 5.29, 12.5], [-4.58, -0.0, 14.37], [-11.46, 1.32, 15.31], [-2.29, 6.62, 16.24], [-11.46, 1.32, 18.12], [-2.36, 6.61, 19.03], [-4.6, 0.01, 20.06], [-2.34, 6.72, 21.85], [-2.13, 4.07, 22.81], [-0.05, 5.7, 23.12], [-8.72, 1.74, 37.65], [-6.28, 1.74, 37.4], [-10.48, -0.24, 36.91], [-0.94, 1.74, 36.75], [-8.06, 3.73, 36.49], [-2.39, 3.72, 36.67], [-3.78, 1.74, 36.4], [-5.62, 3.72, 36.3], [-10.2, -2.22, 35.58], [-7.46, 1.74, 35.22], [-0.72, 3.72, 34.91], [-5.08, 1.74, 34.33], [-3.57, 3.72, 34.4], [-9.33, -0.24, 34.36], [-2.03, 1.74, 34.38], [-6.43, 3.73, 33.81], [-11.15, -2.24, 33.34], [-8.53, 1.76, 33.04], [-1.51, 3.7, 32.41], [-3.45, 1.73, 32.34], [-10.56, -0.25, 32.09], [-4.84, 3.73, 32.09], [-6.23, 1.75, 31.84], [-8.16, 3.75, 31.77], [-1.31, 1.73, 31.02], [-10.0, -2.23, 30.83], [-3.23, 3.74, 30.33], [-7.66, 1.74, 29.88], [-6.09, 3.74, 29.79], [-0.36, 3.73, 29.82], [-4.56, 1.75, 29.86], [-8.96, -0.24, 29.28], [-2.21, 1.74, 28.8], [-11.02, -2.22, 28.59], [-4.04, 3.7, 27.84], [-5.92, 1.74, 27.78], [-1.62, 3.74, 27.6], [-7.29, 3.74, 27.54], [-8.72, -2.22, 27.42], [-10.69, -0.24, 27.21], [-3.8, 1.75, 26.37], [-1.09, 1.74, 26.31], [-5.72, 3.7, 25.66], [-10.28, -2.24, 25.62], [-8.55, 3.72, 25.37], [-2.75, 3.76, 25.43], [-7.15, 1.72, 25.73], [-11.38, -0.29, 24.61], [-8.72, -2.23, 37.65], [-6.28, 5.71, 37.4], [-10.48, 3.73, 36.91], [-0.94, 5.71, 36.75], [-8.06, -0.24, 36.49], [-2.39, -0.25, 36.67], [-3.78, 5.71, 36.4], [-5.62, -0.25, 36.3], [-10.2, 1.75, 35.58], [-7.46, -2.23, 35.22], [-0.72, 7.69, 34.91], [-5.08, 5.71, 34.33], [-3.57, -0.25, 34.4], [-9.33, 3.73, 34.36], [-2.03, 5.71, 34.38], [-6.43, -0.24, 33.81], [-11.15, 1.73, 33.34], [-8.53, -2.21, 33.04], [-1.51, -0.27, 32.41], [-3.45, 5.7, 32.34], [-10.56, 3.72, 32.09], [-4.84, -0.24, 32.09], [-6.23, 5.72, 31.84], [-8.16, -0.22, 31.77], [-1.31, 5.7, 31.02], [-10.0, 1.74, 30.83], [-3.23, -0.23, 30.33], [-7.66, -2.22, 29.89], [-6.09, -0.25, 29.78], [-0.36, 7.7, 29.82], [-4.56, 5.72, 29.83], [-8.95, 3.74, 29.3], [-2.2, 5.72, 28.76], [-11.07, 1.74, 28.6], [-4.03, -0.21, 27.84], [-5.89, 5.72, 27.73], [-1.61, -0.25, 27.56], [-7.29, -0.24, 27.52], [-8.77, 1.74, 27.45], [-10.66, 3.73, 27.25], [-3.77, 5.7, 26.48], [-1.05, 5.73, 26.21], [-5.67, -0.21, 25.64], [-10.25, 1.78, 25.52], [-8.63, -0.24, 25.36], [-2.84, -0.29, 25.39], [-7.11, -2.18, 25.61], [-0.09, 7.75, 24.79]], "relaxed_positions_A": [[-6.87, 1.33, 7.15], [-9.16, 2.65, 7.82], [-11.45, -3.97, 8.78], [-9.17, 2.65, 10.63], [-11.46, 3.97, 11.56], [-6.88, 1.32, 12.5], [-11.46, 3.97, 14.37], [-6.88, 1.32, 15.31], [-9.17, 2.65, 16.24], [-6.88, 1.32, 18.12], [-9.12, 2.63, 19.01], [-0.02, 7.92, 19.56], [-9.18, 2.67, 21.83], [-9.32, -0.02, 22.69], [-6.92, 1.16, 23.35], [-2.29, 1.33, 7.15], [-4.58, 2.65, 7.82], [-6.87, 3.98, 8.78], [-4.59, 2.65, 10.63], [-6.88, 3.97, 11.56], [-2.29, 1.32, 12.5], [-6.88, 3.97, 14.37], [-2.29, 1.32, 15.31], [-4.58, 2.65, 16.24], [-2.29, 1.32, 18.12], [-4.58, 2.64, 19.15], [-6.86, 3.94, 20.04], [-4.47, 2.64, 22.14], [-4.46, 0.01, 23.06], [-1.92, 1.54, 23.79], [-4.58, 5.3, 7.15], [-6.87, -1.32, 7.82], [-9.16, 0.0, 8.78], [-6.88, -1.32, 10.63], [-9.17, 0.0, 11.56], [-4.58, 5.29, 12.5], [-9.17, 0.0, 14.37], [-4.58, 5.29, 15.31], [-6.88, -1.32, 16.24], [-4.58, 5.29, 18.12], [-6.86, -1.34, 19.14], [-9.17, -0.02, 19.89], [-6.8, -1.45, 22.05], [-6.87, 3.88, 23.01], [-4.46, 5.44, 24.0], [-9.16, -2.64, 7.15], [-11.46, -1.32, 7.82], [-2.29, 3.98, 8.78], [-0.0, 2.65, 10.63], [-2.29, 3.97, 11.56], [-9.17, -2.65, 12.5], [-2.29, 3.97, 14.37], [-9.17, -2.65, 15.31], [-11.46, -1.32, 16.24], [-9.17, -2.65, 18.12], [-0.01, 2.69, 18.95], [-2.29, 3.97, 19.97], [-0.06, 2.68, 21.69], [-0.07, 0.09, 22.16], [-9.4, -2.66, 23.3], [-11.46, 1.33, 7.15], [-2.29, 6.62, 7.82], [-4.58, 0.0, 8.78], [-2.29, 6.62, 10.63], [-4.58, 0.0, 11.56], [0.0, 5.29, 12.5], [-4.58, 0.0, 14.37], [-11.46, 1.32, 15.31], [-2.29, 6.62, 16.24], [-11.46, 1.32, 18.12], [-2.35, 6.6, 19.01], [-4.6, 0.0, 20.08], [-2.36, 6.67, 21.84], [-2.14, 4.05, 22.83], [-0.07, 5.69, 23.19], [-8.71, 1.75, 37.7], [-6.27, 1.75, 37.45], [-10.46, -0.23, 36.96], [-0.93, 1.75, 36.8], [-8.04, 3.74, 36.54], [-2.38, 3.73, 36.71], [-3.76, 1.75, 36.45], [-5.61, 3.73, 36.35], [-10.18, -2.22, 35.63], [-7.45, 1.75, 35.26], [-0.7, 3.73, 34.95], [-5.06, 1.75, 34.37], [-3.56, 3.73, 34.45], [-9.32, -0.23, 34.4], [-2.02, 1.74, 34.43], [-6.42, 3.74, 33.86], [-11.14, -2.23, 33.39], [-8.52, 1.77, 33.09], [-1.49, 3.71, 32.46], [-3.44, 1.74, 32.39], [-10.55, -0.24, 32.14], [-4.82, 3.73, 32.13], [-6.21, 1.76, 31.89], [-8.15, 3.76, 31.82], [-1.29, 1.73, 31.07], [-9.99, -2.22, 30.88], [-3.22, 3.75, 30.38], [-7.65, 1.75, 29.91], [-6.09, 3.75, 29.83], [-0.34, 3.75, 29.85], [-4.55, 1.76, 29.89], [-8.97, -0.24, 29.33], [-2.19, 1.75, 28.86], [-11.03, -2.22, 28.63], [-4.04, 3.69, 27.88], [-5.94, 1.75, 27.82], [-1.61, 3.75, 27.65], [-7.29, 3.75, 27.58], [-8.71, -2.22, 27.46], [-10.66, -0.25, 27.24], [-3.8, 1.77, 26.4], [-1.07, 1.76, 26.37], [-5.71, 3.69, 25.68], [-10.26, -2.24, 25.64], [-8.53, 3.75, 25.38], [-2.73, 3.77, 25.46], [-7.16, 1.73, 25.74], [-11.39, -0.3, 24.63], [-8.71, -2.22, 37.7], [-6.27, 5.72, 37.45], [-10.46, 3.74, 36.96], [-0.93, 5.72, 36.8], [-8.04, -0.23, 36.54], [-2.38, -0.24, 36.71], [-3.76, 5.72, 36.45], [-5.61, -0.24, 36.35], [-10.18, 1.75, 35.63], [-7.45, -2.22, 35.26], [-0.7, 7.7, 34.95], [-5.06, 5.72, 34.37], [-3.56, -0.24, 34.45], [-9.32, 3.74, 34.4], [-2.02, 5.71, 34.43], [-6.42, -0.23, 33.86], [-11.14, 1.74, 33.39], [-8.52, -2.2, 33.09], [-1.49, -0.26, 32.46], [-3.44, 5.71, 32.39], [-10.55, 3.73, 32.14], [-4.82, -0.24, 32.13], [-6.21, 5.73, 31.89], [-8.15, -0.21, 31.82], [-1.29, 5.7, 31.07], [-9.99, 1.75, 30.88], [-3.22, -0.22, 30.38], [-7.65, -2.21, 29.93], [-6.09, -0.24, 29.83], [-0.36, 7.7, 29.85], [-4.56, 5.73, 29.89], [-8.95, 3.75, 29.35], [-2.21, 5.73, 28.8], [-11.09, 1.75, 28.6], [-4.04, -0.18, 27.88], [-5.89, 5.73, 27.76], [-1.62, -0.24, 27.58], [-7.29, -0.24, 27.56], [-8.77, 1.75, 27.48], [-10.65, 3.75, 27.27], [-3.73, 5.7, 26.56], [-1.0, 5.74, 26.28], [-5.68, -0.17, 25.62], [-10.22, 1.81, 25.53], [-8.64, -0.24, 25.36], [-2.86, -0.3, 25.42], [-7.07, -2.16, 25.64], [-0.11, 7.79, 24.83]], "largest_force_eV_per_A": 0.037}, "run_times": ["structure search with the learned potential PET-MAD and D3 (171 atoms): 321 s on 16 vCPUs (AMD EPYC).", "r²SCAN+rVV10 potentials and edges of a bulk crystal in our DFT code (3 atoms): 5 s on 16 vCPUs (AMD EPYC).", "HSE06 band edges of a bulk crystal in our DFT code (3 atoms): 6 s on 16 vCPUs (Intel Xeon).", "r²SCAN+rVV10 relaxation of a slab in our DFT code, 7 runs (75 to 171 atoms): 45 to 975 s each on 16 vCPUs (Intel Xeon).", "r²SCAN+rVV10 single point of a slab in our DFT code, 7 runs (75 to 171 atoms): 88 to 778 s each on 16 vCPUs (Intel Xeon)."]}